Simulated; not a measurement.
{"property": "segregation of a dopant, solute or vacancy to a planar fault", "host": "GaN", "host_structure": "zinc-blende", "fault": "intrinsic stacking fault on (1 1 1)", "guest": "O on a site of N, at a charge of +1", "series": ["Guests on sites of N at the intrinsic stacking fault on (1 1 1) in zinc-blende GaN"], "definition": "A segregation energy is that of the cell with the guest at a site, less that with it at the reference, 10.1 Å from the fault's middle. A negative one means that the fault binds the guest. The cell has a uniform background of opposite charge, and no free carriers. The record is for this charge alone, which needn't be the stable one. The fault is polar: in r²SCAN an electron's potential energy steps by +0.177 eV across it, as the height rises towards the cation face. So a positive guest lies 0.177 eV higher anywhere below the fault, until free carriers screen the step. Its energies are shifted to count from the crystal on the other side, with the repeated cell's own field taken out. Every method takes r²SCAN's step, so they agree more than they otherwise would.", "method": "r²SCAN, with plane waves and PAW, in a fixed periodic cell of 192 sites, in which the faults lie 21 Å apart and the guest 11.0 Å from its images. The learned potential PET-MAD, which knows no charge, relaxed 24 starts, with the guest or its neighbours pushed off each site. r²SCAN relaxed every atom, from each ideal site, shaken and without symmetry. The plane waves faded out smoothly about a cutoff of 540 eV, with Gaussian smearing of 0.01 eV, and energies are taken to zero width. The k-mesh was 2×2×1, shifted off Γ. The DFT code's search for lower electronic states ran on each final structure, and included magnetic ones. HSE06 and PBEsol repeated the main sites as single points on r²SCAN's structures, at 510 and 510 eV. The structures were scaled by 1.000 for PBEsol, which brings the pure host to that functional's own volume. There is no spin–orbit coupling, and no vibration or temperature. Neighbours are listed out to 2.38 Å, or to 1.22 times the nearest one's distance if that is more.", "known_errors": "No segregation energy has been checked against a measurement. Wider or longer cells moved ten guests' energies by 0.003 eV (3%) on average, and at most by 0.019. A search with about three times the starts, and harder shakes, changed one of 32 cases drawn at random by over 0.01 eV: an interstitial H, by 0.08. None of those guests had a lone pair.", "segregation_energy_on_the_site_nearest_the_fault's_middle_eV": {"r2SCAN": 0.1, "HSE06": 0.105, "PBEsol": 0.1}, "agreement": "The methods agree on the sign. They span 0.005, or 5% of their mean size.", "lowest_site_near_the_fault": {"height_ang": 4.87, "segregation_energy_eV": {"r2SCAN": -0.003, "HSE06": -0.009, "PBEsol": 0.002}}, "sites": [{"height_ang": -0.32, "segregation_energy_eV": {"r2SCAN": 0.1, "HSE06": 0.105, "PBEsol": 0.1}, "r2SCAN": {"without_the_guest": {"stacking": "hexagonal", "neighbours_ang": "4 Ga at 1.947", "bader_charge_e": -1.67}, "neighbours_ang": "4 Ga at 2.030", "move_off_the_site_ang": 0.0, "bader_charge_e": -1.35, "gap_on_a_mesh_that_misses_the_band_edges_eV": 2.89}}, {"height_ang": 2.27, "segregation_energy_eV": {"r2SCAN": 0.01, "HSE06": 0.007, "PBEsol": 0.014}, "r2SCAN": {"without_the_guest": {"stacking": "hexagonal", "neighbours_ang": "4 Ga at 1.946", "bader_charge_e": -1.66}, "neighbours_ang": "3 Ga at 2.029, 1 Ga at 2.034", "move_off_the_site_ang": 0.01, "bader_charge_e": -1.34, "gap_on_a_mesh_that_misses_the_band_edges_eV": 2.93}}, {"height_ang": -2.92, "segregation_energy_eV": {"r2SCAN": 0.176}, "r2SCAN": {"without_the_guest": {"stacking": "cubic", "neighbours_ang": "4 Ga at 1.948", "bader_charge_e": -1.66}, "neighbours_ang": "3 Ga at 2.030, 1 Ga at 2.038", "move_off_the_site_ang": 0.0, "bader_charge_e": -1.34, "gap_on_a_mesh_that_misses_the_band_edges_eV": 2.81}}, {"height_ang": 4.87, "segregation_energy_eV": {"r2SCAN": -0.003, "HSE06": -0.009, "PBEsol": 0.002}, "r2SCAN": {"without_the_guest": {"stacking": "cubic", "neighbours_ang": "4 Ga at 1.948", "bader_charge_e": -1.66}, "neighbours_ang": "3 Ga at 2.029, 1 Ga at 2.042", "move_off_the_site_ang": 0.0, "bader_charge_e": -1.34, "gap_on_a_mesh_that_misses_the_band_edges_eV": 2.9}}, {"height_ang": -8.11, "segregation_energy_eV": {"r2SCAN": 0.177}, "r2SCAN": {"without_the_guest": {"stacking": "cubic", "neighbours_ang": "4 Ga at 1.948", "bader_charge_e": -1.66}, "neighbours_ang": "3 Ga at 2.029, 1 Ga at 2.039", "move_off_the_site_ang": 0.0, "bader_charge_e": -1.34, "gap_on_a_mesh_that_misses_the_band_edges_eV": 2.76}}, {"height_ang": 10.06, "role": "the reference", "stands_at_eV": 0.0, "r2SCAN": {"without_the_guest": {"stacking": "cubic", "neighbours_ang": "4 Ga at 1.948", "bader_charge_e": -1.66}, "neighbours_ang": "3 Ga at 2.029, 1 Ga at 2.039", "move_off_the_site_ang": 0.0, "bader_charge_e": -1.34, "gap_on_a_mesh_that_misses_the_band_edges_eV": 2.79}}], "clean_fault_r2SCAN": {"energy_mJ_per_m2": -52.3, "expansion_along_the_normal_ang": -0.007, "volume_for_each_site_ang3": 11.38}, "perfect_crystal_r2SCAN": {"space_group": "F-43m (216)", "unstrained_cell_to_which_the_indices_refer": {"a_ang": 4.499, "b_ang": 4.499, "c_ang": 4.499, "alpha": 90.0, "beta": 90.0, "gamma": 90.0}, "bulk_modulus_at_fixed_shape_and_sites_GPa": 196, "unstrained_gap_eV": 2.18}, "structures_r2SCAN": {"about": "The atoms are those nearest the guest, in Å from it, with z along the fault's normal.", "cell_ang": [[9.543, -5.51, 0.0], [0.0, 11.019, 0.0], [0.0, 0.0, 20.771]], "at_a_height_of_-0.32_ang": ["O 0.000 0.000 0.000", "Ga 1.658 0.957 0.675", "Ga 0.000 -1.915 0.675", "Ga -1.658 0.957 0.675", "Ga 0.000 0.000 -2.031", "N 1.589 0.918 -2.579", "N 0.000 -1.835 -2.579", "N -1.589 0.918 -2.579", "N 1.584 0.914 2.589", "N 0.000 -1.829 2.589", "N -1.584 0.914 2.589", "N 1.580 2.749 -0.002", "N 3.171 -0.006 -0.002", "N -1.591 -2.743 -0.002", "N 1.591 -2.743 -0.002", "N -3.171 -0.006 -0.002", "N -1.580 2.749 -0.002", "Ga 0.000 0.000 3.256"], "at_the_reference": ["O 0.000 0.000 0.000", "Ga -1.657 -0.957 0.675", "Ga 0.000 1.914 0.675", "Ga 1.657 -0.957 0.675", "Ga 0.000 0.000 -2.039", "N -1.581 -0.913 2.589", "N 0.000 1.826 2.589", "N 1.581 -0.913 2.589", "N 1.589 0.917 -2.586", "N 1.589 2.744 -0.006", "N 3.171 0.004 -0.006", "N 0.000 -1.835 -2.586", "N -1.582 -2.748 -0.006", "N 1.582 -2.748 -0.006", "N -1.589 0.917 -2.586", "N -3.171 0.004 -0.006", "N -1.589 2.744 -0.006"]}, "run_times": ["r²SCAN relaxation of the perfect crystal, in the DFT code (2 atoms): 8 s on 8 vCPUs (AMD EPYC).", "r²SCAN relaxation of a fault, with single points of it and of the perfect crystal, in the DFT code, 2 runs (16 to 34 atoms): 32 to 112 s each on 16 vCPUs (AMD EPYC).", "a search of a guest's sites and forms on the learned potential PET-MAD (192 atoms): 119 s on 16 vCPUs (AMD EPYC).", "r²SCAN runs of the wide cell without a guest, in the DFT code, 2 runs (192 atoms): 29 to 72 s each on 16 vCPUs (AMD EPYC, Intel Xeon).", "r²SCAN relaxation and single point of a guest at one site, in the DFT code, 6 runs (192 atoms): 231 to 874 s each on 16 vCPUs (AMD EPYC, Intel Xeon).", "HSE06 single points on r²SCAN's structures, in the DFT code (192 atoms): 74 s on one H100.", "PBEsol search for the perfect crystal's volume, in the DFT code (2 atoms): 4 s on 8 vCPUs (AMD EPYC).", "PBEsol single points on r²SCAN's structures, in the DFT code, 4 runs (192 atoms): 121 to 292 s each on 16 vCPUs (AMD EPYC 9755, Intel Xeon, Intel Xeon 6975P-C)."]}